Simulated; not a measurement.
{"material": "Fd-3m ZrMo₂(100) on P2₁/c La₂Si₂O₇(011)", "family": "metals on semiconductors and insulators", "design": {"substrate": "La2Si2O7", "film": "ZrMo2", "fit": 1}, "method": "One abrupt interface between two stoichiometric slabs in vacuum, at 0 K, with the film strained to the substrate. Indices are on the axes of each space group's standard setting. Each crystal was relaxed beforehand in r²SCAN+rVV10 in VASP. The learned potential PET-MAD ranked its faces and endings, and with D3 chose the arrangement, and but for magnetic metals and some other magnets set the film's thinning and inner displacements and each slab's far face, which DFT holds as they are. r²SCAN+rVV10 in our DFT code (PAW, 480 eV, dipole correction) relaxed up to 6 Å on each side of the interface, and the same atoms of each slab alone, for up to three pairs of endings. The values are those of the pair with the highest work of separation less the cost of its two cuts, which is the potential's less what the bare slabs gain in DFT. Band edges are those of the unstrained bulk crystals in HSE06, plus any spin–orbit shift from r²SCAN in VASP, lined up by the atoms' potentials in each slab's middle, and followed to the interface along any field there.", "check_against_measurements": {"summary": "The barriers were compared with published measurements on 249 pairs, whatever face was measured and with a pair's two barriers related by its measured gap, and were 0.45 eV off for electrons and 0.53 for holes (root mean square), with the largest misses on wide gaps. Their differences between two substrates under one metal beat predicting none, though for electrons only narrowly without the gaps of over 5 eV, but those between two metals on one substrate didn't: they were 0.44 eV off against 0.38, though 70% of those measured at 0.2 eV or more had the right sign. The works were compared with those of 62 pairs, mostly from liquid drops on ceramics or glass and then raised by 28% (the median by which the solid metals' calculated surface energies exceed their liquids' measured surface tensions), and were 0.76 J/m² too high on average, most of all on nitrides, SiC and diamond, and their differences were worse than predicting none (1.04 against 0.54 J/m²). The dipole is unchecked. Where two metals' barriers were calculated to differ by 0.65 eV or more, the measured difference was typically a third of that, so a ranking of metals is the calculation's, and may not hold in real contacts. The 25 electron barriers that were calculated at 0.6 eV or less, with 1.5 eV or more for holes, were 0.5 eV too low on average. About a fifth of the library was added after this comparison: most of its magnets, ordered alloys and semimetals, every crystal of over 24 atoms, and those with Pr, Nd or a noble gas. Eleven electron barriers with those metals, seven of them Cr's, were then 0.77 eV off, or 0.43 without Cr on BN, which was 2.2 eV too low. Three more were stopped unfinished.", "properties": {"electron barrier": {"bar": "missed, with an error in a change of substrate of 0.63 eV, against a bar of 0.40 and 1.31 for predicting no change", "least_change_taken_as_resolved": "0.65 eV"}, "hole barrier": {"bar": "missed, with an error in a change of substrate of 0.80 eV, against a bar of 0.40 and 1.71 for predicting no change", "least_change_taken_as_resolved": "0.8 eV"}}, "failed": {"a barrier's change between two metals on one substrate": "an error of 0.44 eV, against a bar of 0.40 and 0.38 for predicting no change", "work of separation": "an error in a change of 1.04 J/m², against a bar of 0.45 and 0.54 for predicting no change"}}, "known_limit": "Against measurements of liquid metals on crystals with a gap, this method's works of separation did worse than predicting no change. They are those of ideal, clean faces, and can be many times the measured ones, above all on diamond, SiC and nitrides.", "warnings": ["Only those faces of La₂Si₂O₇ that have small cells were tried, so it may have one of lower energy.", "Nothing tests how far the two crystals would react in time, or whether this interface could be grown. Other faces, endings or oxygen contents can give very different values."], "caution": "Some of these results are doubtful; see the notes after them.", "substrate": {"formula": "La2Si2O7", "space_group": "P2_1/c", "lattice_lengths_A": [5.424, 8.746, 14.177], "face": "(011)", "cells_in_the_ending": 1, "outer_planes_before_relaxing": "La, La at 0.4 Å, O₂ at 0.9 Å, O₃ at 1.4 Å (the cut goes through a plane of La₂O, and leaves it partly filled, with La)", "on_the_relaxed_bare_face": "each element's outermost atom lies at a depth of 0.0 Å for La, 0.2 Å for O and 1.2 Å for Si", "hse06_gap_eV": 6.95, "r2scan_rvv10_gap_without_spin_orbit_coupling_eV": 5.57, "spin_orbit_coupling_included": true, "bare_ionisation_energy_eV": 5.21, "bare_electron_affinity_eV": -1.74}, "film": {"formula": "ZrMo2", "space_group": "Fd-3m", "lattice_lengths_A": [7.587, 7.587, 7.587], "face": "(100)", "cells_in_the_ending": 1, "outer_planes_before_relaxing": "Zr, Mo₂ at 0.9 Å, Zr at 1.9 Å, Mo₂ at 2.8 Å", "on_the_relaxed_bare_face": "each element's outermost atom lies at a depth of 0.0 Å for Zr and 0.8 Å for Mo", "note": "The lattice lengths are the unstrained crystal's, and the bare levels the strained film's.", "bare_work_function_eV": 3.57}, "fit": "3 cells of ZrMo₂(100) on 1 of La₂Si₂O₇(011), with [011] along [100], in 85.6 Å² and 195 atoms; the film is strained by +1.1% and −2.0% in the plane and +0.3% along its normal", "values": {"electron_barrier_eV": 2.8, "hole_barrier_eV": 4.15, "work_of_separation_J_per_m2": 1.68, "shortest_distance_across_A": 2.12, "interface_dipole_eV": 2.51}, "standard_errors": {"work_of_separation_J_per_m2": 0.01, "electron_barrier_eV": 0.2, "hole_barrier_eV": 0.2, "interface_dipole_eV": 0.34, "shortest_distance_across_A": 0.02}, "definitions": {"electron_barrier_eV": "The substrate's conduction edge less the Fermi level.", "hole_barrier_eV": "The Fermi level less the substrate's valence edge.", "work_of_separation_J_per_m2": "The energy to part the interface into two relaxed slabs, with the film still strained.", "shortest_distance_across_A": "The shortest distance between an atom of the substrate and one of the film.", "interface_dipole_eV": "How far joining raises the film's levels against the substrate's, from where a common vacuum level puts them.", "standard_errors": "Rough allowances for tied endings, a field in a slab, charge in r²SCAN's bands or a semimetal's gap on the k-mesh. They aren't statistical, and leave out the method's own error."}, "search": ["the learned potential PET-MAD, with D3's dispersion, relaxed 32 placings of 2 pairs of endings, and has a work of separation of 1.62 J/m² for this one", "La₂Si₂O₇ ends, before relaxing and in one cell of its face, in La, La at 0.4 Å, O₂ at 0.9 Å, O₃ at 1.4 Å (the cut goes through a plane of La₂O, and leaves it partly filled, with La)", "ZrMo₂ ends, before relaxing and in one cell of its face, in Zr, Mo₂ at 0.9 Å, Zr at 1.9 Å, Mo₂ at 2.8 Å"], "other_endings": ["in the same DFT with ZrMo₂ ending in Mo₂, Zr at 0.9 Å, Mo₂ at 1.9 Å, Zr at 2.8 Å, which ranks 0.05 J/m² behind: electron barrier 2.40 eV, hole barrier 4.55 eV, dipole +3.20 eV and work of separation 1.66 J/m², with a bare work function of 3.86 eV for ZrMo₂ and Mo–O nearest across (its joined cell's furthest atom, of O, moved 0.88 Å; less sure, for a field in a slab and states deep in a bare slab's gap)", "another pair of endings ties with the first, in this ranking or in the potential's alone, so its values could have come first"], "bonding": "shortest distance across 2.12 Å (Zr–O, the film's atom first); contacts within 1.17 times their covalent radii and 0.7 Å of both atoms' shortest: Zr–O 5.8 per nm² at 2.12–2.49 Å, Mo–O 1.2 per nm² at 2.54 Å, Mo–La 5.8 per nm² at 2.67–3.54 Å", "structure": {"cell_A": [[5.424, 0.0, 0.0], [-0.094, 15.782, 0.0], [0.0, 0.0, 48.0]], "symbols": "La La O O O O O La O Si O O Si O Si Si O O O La O O O O La O O O Si Si O Si O O Si O La O O O O O La La La La O O O O O La O Si O O Si O Si Si O O O La O O O O La O O O Si Si O Si O O Si O La O O O O O La La La La O O O O O La O Si O O Si O Si Si O O O La O O O O La O O O Si Si O Si O O Si O La O O O O O La La Mo Mo Zr Mo Mo Zr Mo Mo Zr Mo Mo Zr Mo Mo Zr Mo Mo Zr Mo Mo Zr Mo Mo Zr Mo Mo Zr Mo Mo Zr Mo Mo Zr Mo Mo Zr Mo Mo Zr Mo Mo Zr Mo Mo Zr Mo Mo Zr Mo Mo Zr Mo Mo Zr Mo Mo Zr Mo Mo Zr Mo Mo Zr", "substrate_atoms": 132, "positions_from_the_learned_potential_A": [[4.16, 8.81, 6.7], [4.36, 2.79, 6.9], [2.6, 10.46, 6.91], [-0.06, 10.71, 7.27], [1.25, 2.45, 7.13], [4.0, 0.8, 7.51], [0.51, 7.66, 7.36], [3.93, 12.67, 7.91], [2.92, 4.25, 8.1], [1.4, 10.67, 8.01], [3.04, 7.55, 8.22], [0.16, 4.46, 8.17], [1.49, 3.54, 8.3], [5.3, 14.54, 8.58], [1.48, 7.85, 8.65], [4.06, 15.57, 8.76], [1.75, 12.05, 8.74], [2.79, 14.56, 8.9], [1.4, 9.43, 9.08], [4.2, 5.78, 9.55], [1.45, 2.93, 9.85], [1.0, 6.94, 9.88], [4.53, 12.32, 9.99], [4.27, 0.71, 10.11], [1.28, 13.65, 10.49], [3.96, 10.02, 11.07], [2.75, 4.85, 11.23], [3.74, 7.36, 11.32], [1.52, 3.78, 11.23], [4.14, 11.61, 11.38], [0.16, 4.64, 11.51], [4.21, 0.27, 11.66], [-0.08, 15.01, 12.01], [2.79, 12.22, 12.05], [3.97, 8.76, 12.06], [2.75, 15.26, 12.09], [1.4, 6.82, 12.21], [-0.04, 11.92, 12.38], [1.87, 2.88, 12.53], [4.5, 1.54, 12.62], [5.34, 8.67, 12.95], [2.75, 8.84, 13.16], [4.08, 3.81, 13.35], [1.36, 0.88, 13.51], [4.07, 13.66, 13.78], [1.35, 10.73, 13.94], [2.68, 5.7, 14.13], [0.09, 5.87, 14.34], [0.93, 13.0, 14.68], [3.55, 11.66, 14.77], [0.04, 2.62, 14.92], [4.02, 7.72, 15.08], [2.58, 15.06, 15.21], [1.45, 5.78, 15.24], [2.63, 2.32, 15.25], [-0.01, 15.32, 15.28], [1.21, 14.27, 15.63], [5.3, 9.88, 15.74], [1.28, 2.92, 15.93], [3.94, 10.74, 16.03], [1.74, 7.15, 16.04], [2.71, 9.69, 16.14], [1.45, 4.51, 16.24], [4.11, 0.99, 16.72], [1.22, 13.83, 17.19], [0.89, 2.11, 17.27], [4.54, 7.59, 17.31], [4.11, 11.64, 17.38], [1.32, 8.71, 17.85], [3.98, 5.18, 18.33], [2.71, 0.0, 18.43], [3.69, 2.54, 18.54], [1.39, 14.73, 18.54], [4.15, 6.77, 18.64], [0.03, 15.59, 18.83], [4.12, 11.21, 18.94], [5.34, 10.16, 19.29], [2.79, 7.38, 19.33], [3.97, 3.91, 19.34], [2.75, 10.42, 19.37], [1.4, 1.97, 19.49], [5.38, 7.08, 19.66], [1.78, 13.81, 19.81], [4.4, 12.47, 19.9], [5.34, 3.82, 20.23], [2.75, 3.99, 20.44], [3.98, 14.75, 20.63], [1.26, 11.81, 20.79], [4.07, 8.82, 21.06], [1.35, 5.88, 21.22], [2.68, 0.85, 21.41], [0.09, 1.02, 21.62], [0.93, 8.15, 21.96], [3.55, 6.81, 22.05], [-0.05, 13.55, 22.2], [4.02, 2.88, 22.36], [2.58, 10.21, 22.49], [1.45, 0.94, 22.49], [2.48, 13.22, 22.62], [0.01, 10.44, 22.6], [1.23, 9.4, 22.95], [5.3, 5.05, 23.04], [1.14, 13.87, 23.28], [3.95, 5.93, 23.31], [1.69, 2.35, 23.21], [2.74, 4.85, 23.34], [1.35, 15.48, 23.53], [4.02, 11.84, 24.05], [1.21, 8.9, 24.51], [0.62, 13.23, 24.66], [4.48, 2.74, 24.69], [4.07, 6.84, 24.65], [1.26, 3.98, 24.93], [4.25, 0.43, 25.96], [2.51, 10.87, 25.69], [3.28, 13.64, 25.59], [1.23, 9.87, 25.84], [3.89, 2.06, 26.01], [-0.04, 10.88, 25.9], [4.1, 6.22, 26.16], [0.04, 5.42, 26.36], [2.31, 2.21, 26.2], [3.78, 14.75, 26.59], [2.8, 5.3, 26.33], [1.4, 12.62, 26.8], [4.75, 2.56, 27.3], [1.3, 9.08, 27.27], [4.05, 7.41, 27.29], [5.15, 14.36, 27.39], [2.66, 14.84, 27.79], [1.49, 6.82, 27.57], [1.01, 0.78, 27.51], [4.48, 4.73, 41.28], [4.52, 1.79, 41.3], [1.77, 5.9, 40.49], [3.15, 3.28, 39.59], [0.43, 3.27, 39.59], [4.48, 5.9, 38.6], [1.8, 1.96, 37.7], [1.78, 4.59, 37.7], [4.5, 3.27, 36.73], [0.41, 5.9, 35.78], [3.12, 5.9, 35.78], [1.78, 3.27, 34.83], [4.48, 4.6, 33.9], [4.53, 1.95, 33.9], [1.76, 5.92, 32.98], [3.16, 3.27, 32.05], [0.43, 3.3, 32.05], [4.46, 5.9, 31.1], [1.85, 1.9, 30.24], [1.72, 4.54, 30.23], [4.47, 3.24, 29.29], [4.41, 15.25, 41.28], [4.46, 12.31, 41.3], [1.8, 0.64, 40.49], [3.08, 13.8, 39.59], [0.37, 13.79, 39.59], [4.52, 0.64, 38.6], [1.73, 12.48, 37.7], [1.71, 15.11, 37.7], [4.43, 13.8, 36.73], [0.44, 0.64, 35.78], [3.15, 0.64, 35.78], [1.72, 13.79, 34.83], [4.45, 15.08, 33.86], [4.42, 12.45, 33.86], [1.84, 0.65, 32.96], [3.07, 13.81, 32.0], [0.39, 13.78, 31.99], [4.63, 0.65, 31.11], [1.64, 12.3, 30.26], [1.91, 15.22, 30.12], [4.42, 13.88, 29.4], [4.44, 9.99, 41.28], [4.49, 7.05, 41.3], [1.74, 11.16, 40.49], [3.12, 8.54, 39.59], [0.4, 8.53, 39.59], [4.45, 11.17, 38.6], [1.76, 7.22, 37.7], [1.75, 9.85, 37.7], [4.47, 8.53, 36.73], [0.38, 11.16, 35.78], [3.09, 11.16, 35.78], [1.75, 8.53, 34.83], [4.44, 9.84, 33.82], [4.47, 7.22, 33.89], [1.71, 11.14, 32.9], [3.08, 8.56, 31.96], [0.36, 8.57, 31.95], [4.38, 11.13, 31.0], [1.72, 7.15, 30.36], [1.65, 9.92, 29.87], [4.32, 8.48, 29.16]], "relaxed_positions_A": [[4.16, 8.81, 6.7], [4.36, 2.79, 6.9], [2.6, 10.46, 6.91], [-0.06, 10.71, 7.27], [1.25, 2.45, 7.13], [4.0, 0.8, 7.51], [0.51, 7.66, 7.36], [3.93, 12.67, 7.91], [2.92, 4.25, 8.1], [1.4, 10.67, 8.01], [3.04, 7.55, 8.22], [0.16, 4.46, 8.17], [1.49, 3.54, 8.3], [5.3, 14.54, 8.58], [1.48, 7.85, 8.65], [4.06, 15.57, 8.76], [1.75, 12.05, 8.74], [2.79, 14.56, 8.9], [1.4, 9.43, 9.08], [4.2, 5.78, 9.55], [1.45, 2.93, 9.85], [1.0, 6.94, 9.88], [4.53, 12.32, 9.99], [4.27, 0.71, 10.11], [1.28, 13.65, 10.49], [3.96, 10.02, 11.07], [2.75, 4.85, 11.23], [3.74, 7.36, 11.32], [1.52, 3.78, 11.23], [4.14, 11.61, 11.38], [0.16, 4.64, 11.51], [4.21, 0.27, 11.66], [-0.08, 15.01, 12.01], [2.79, 12.22, 12.05], [3.97, 8.76, 12.06], [2.75, 15.26, 12.09], [1.4, 6.82, 12.21], [-0.04, 11.92, 12.38], [1.87, 2.88, 12.53], [4.5, 1.54, 12.62], [5.34, 8.67, 12.95], [2.75, 8.84, 13.16], [4.08, 3.81, 13.35], [1.36, 0.88, 13.51], [4.07, 13.66, 13.78], [1.35, 10.73, 13.94], [2.68, 5.7, 14.13], [0.09, 5.87, 14.34], [0.93, 13.0, 14.68], [3.55, 11.66, 14.77], [0.04, 2.62, 14.92], [4.02, 7.72, 15.08], [2.58, 15.06, 15.21], [1.45, 5.78, 15.24], [2.63, 2.32, 15.25], [-0.01, 15.32, 15.28], [1.21, 14.27, 15.63], [5.3, 9.88, 15.74], [1.28, 2.92, 15.93], [3.94, 10.74, 16.03], [1.74, 7.15, 16.04], [2.71, 9.69, 16.14], [1.45, 4.51, 16.24], [4.11, 0.99, 16.72], [1.22, 13.83, 17.19], [0.89, 2.11, 17.27], [4.54, 7.59, 17.31], [4.11, 11.64, 17.38], [1.32, 8.71, 17.85], [3.98, 5.18, 18.33], [2.71, 0.0, 18.43], [3.69, 2.54, 18.54], [1.39, 14.73, 18.54], [4.15, 6.77, 18.64], [0.03, 15.59, 18.83], [4.12, 11.21, 18.94], [5.34, 10.16, 19.29], [2.79, 7.38, 19.33], [3.97, 3.91, 19.34], [2.75, 10.42, 19.37], [1.4, 1.97, 19.49], [5.38, 7.08, 19.66], [1.78, 13.81, 19.81], [4.4, 12.47, 19.9], [5.34, 3.82, 20.23], [2.75, 3.99, 20.44], [3.98, 14.75, 20.63], [1.26, 11.81, 20.79], [4.07, 8.82, 21.06], [1.35, 5.88, 21.22], [2.68, 0.85, 21.41], [0.09, 1.02, 21.62], [0.93, 8.15, 21.96], [3.55, 6.81, 22.05], [-0.05, 13.55, 22.2], [4.02, 2.88, 22.36], [2.58, 10.21, 22.49], [1.45, 0.94, 22.5], [2.48, 13.2, 22.62], [-0.0, 10.45, 22.59], [1.22, 9.4, 22.95], [5.31, 5.06, 23.06], [1.14, 13.86, 23.27], [3.95, 5.93, 23.31], [1.7, 2.36, 23.21], [2.74, 4.85, 23.34], [1.36, 15.47, 23.53], [4.0, 11.81, 24.06], [1.14, 8.91, 24.52], [0.63, 13.2, 24.65], [4.5, 2.72, 24.68], [4.07, 6.87, 24.64], [1.29, 3.97, 24.94], [4.27, 0.41, 25.95], [2.45, 10.75, 25.82], [3.29, 13.61, 25.56], [1.11, 9.82, 25.89], [3.91, 2.03, 25.99], [-0.11, 10.89, 25.91], [4.17, 6.24, 26.15], [0.15, 5.51, 26.32], [2.32, 2.16, 26.18], [3.8, 14.72, 26.56], [2.92, 5.24, 26.33], [1.4, 12.62, 26.78], [4.76, 2.56, 27.29], [0.97, 8.98, 27.31], [4.03, 7.41, 27.3], [5.16, 14.34, 27.39], [2.69, 14.79, 27.78], [1.63, 6.69, 27.69], [1.03, 0.79, 27.53], [4.5, 4.8, 41.32], [4.54, 1.86, 41.34], [1.79, 5.97, 40.52], [3.17, 3.35, 39.62], [0.45, 3.34, 39.62], [4.5, 5.97, 38.63], [1.82, 2.03, 37.74], [1.8, 4.66, 37.73], [4.52, 3.34, 36.76], [0.43, 5.97, 35.81], [3.14, 5.97, 35.81], [1.8, 3.34, 34.86], [4.5, 4.67, 33.91], [4.53, 2.04, 33.92], [1.78, 5.99, 32.97], [3.18, 3.34, 32.03], [0.43, 3.36, 32.03], [4.5, 5.99, 31.07], [1.87, 1.92, 30.24], [1.78, 4.59, 30.25], [4.49, 3.29, 29.25], [4.43, 15.32, 41.32], [4.48, 12.38, 41.34], [1.82, 0.71, 40.52], [3.1, 13.87, 39.62], [0.39, 13.86, 39.62], [4.54, 0.71, 38.63], [1.75, 12.55, 37.74], [1.73, 15.18, 37.73], [4.45, 13.86, 36.76], [0.46, 0.71, 35.81], [3.17, 0.71, 35.81], [1.74, 13.86, 34.86], [4.46, 15.16, 33.91], [4.45, 12.51, 33.92], [1.85, 0.71, 32.99], [3.11, 13.85, 32.05], [0.38, 13.81, 32.01], [4.62, 0.69, 31.14], [1.69, 12.39, 30.29], [1.86, 15.2, 30.14], [4.37, 13.88, 29.37], [4.46, 10.06, 41.32], [4.51, 7.12, 41.34], [1.76, 11.23, 40.52], [3.14, 8.61, 39.62], [0.42, 8.6, 39.62], [4.47, 11.24, 38.63], [1.78, 7.29, 37.74], [1.77, 9.92, 37.73], [4.49, 8.6, 36.76], [0.4, 11.23, 35.81], [3.11, 11.23, 35.81], [1.77, 8.6, 34.86], [4.47, 9.89, 33.87], [4.48, 7.29, 33.91], [1.74, 11.19, 32.93], [3.13, 8.62, 31.94], [0.39, 8.62, 31.95], [4.41, 11.15, 31.04], [1.76, 7.31, 30.28], [1.81, 10.05, 29.86], [4.61, 8.68, 28.94]], "largest_force_eV_per_A": 0.065}, "notes_on_the_results": {"warnings": ["The slab of La₂Si₂O₇ carries a field, by which its levels are put 0.33 eV lower at the interface than in its middle. The values are less sure for that.", "Alone, the slab of La₂Si₂O₇ has states deep in its gap, as a face that isn't fully reconstructed does. Its bare levels, the dipole and the work may therefore be far from a real surface's, and so may the line-up where the crystals hardly bond."]}, "run_times": ["structure search with the learned potential PET-MAD and D3 (195 atoms): 986 s on 16 vCPUs (AMD EPYC).", "r²SCAN+rVV10 potentials and edges of a bulk crystal in our DFT code (44 atoms): 11 s on 16 vCPUs (AMD EPYC).", "HSE06 band edges of a bulk crystal in our DFT code (44 atoms): 19 s on 60 vCPUs (AMD EPYC).", "r²SCAN+rVV10 relaxation of a slab in our DFT code, 5 runs (195 atoms): 8,731 to 21,896 s each on 16 vCPUs (AMD EPYC, Intel Xeon).", "r²SCAN+rVV10 single point of a slab in our DFT code, 2 runs (195 atoms): 3,895 to 4,144 s each on 16 vCPUs (AMD EPYC).", "r²SCAN+rVV10 relaxation of a slab in our DFT code, 3 runs (63 to 132 atoms): 287 to 498 s each on 16 vCPUs (AMD EPYC).", "r²SCAN+rVV10 single point of a slab in our DFT code, 3 runs (63 to 132 atoms): 56 to 108 s each on 16 vCPUs (AMD EPYC)."]}